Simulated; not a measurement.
{"title": "Ordered monolayers of R–PO(OH)₂ (R = undecyl) on bare Ru(0001)", "method": "Plane-wave PAW DFT in VASP 6.6.1, at 0 K with no vibrations. rev-vdW-DF2 relaxed the structures, and r²SCAN+rVV10, optB88-vdW and BEEF-vdW are single points on those. The three vdW-DFs use VASP's recommended PAW datasets at 500 eV, and r²SCAN+rVV10 harder ones at 600 eV. The single points have real-space projectors, a dipole correction and on a metal a finer mesh of k-points than the relaxations. Smearing is Gaussian, of 0.15 eV on a metal and otherwise 0.03, and energies are extrapolated to none. At each density, rigid molecules with extended chains were packed from random starts, the learned potential PET-MAD-S with D3 relaxed and varied the best of those, and DFT relaxed the lowest few. The free molecule is the lowest of up to four conformers, with its chain extended. A second search on the potential began from the lowest arrangements of the heads and their protons that it had found with ethyl tails.", "known_errors": "This kind of calculation missed our marks against measured monolayers, each of which was compared at its measured density, or else at the one with the lowest energy per molecule. For 33 layers the change of work function was off by 0.5 to 0.6 eV (69 to 87%, by the functional), mostly too negative, which is about as poor as guessing one value. Only 8 of those were measured from a clean face, and there rev-vdW-DF2 was off by 0.4 eV (56%). The tilts of 22 were off by 23° (109%), mostly too large. The thicknesses of 13 were off by 18%, and the densities of 18 by 19%, both mostly too small. The energies are unchecked. A second, harder search of 55 random layers found a packing over 0.1 eV lower for 3 of them, by up to 0.3 eV (16%). It moved their changes of work function, which depend strongly on the packing, by about 0.14 eV (12%) on average, and by up to 1.6 eV. Finer k-points moved 16 layers' energies by at most 0.02 eV (0.3% on average). The layer is a perfect crystal with at most three molecules in its cell, on a flat face. So small a cell can space the heads unevenly, which overstates a layer's crowding. A real layer has disordered chains, domains and pinholes, and may rebuild the face, as thiolates do on Cu, Ag and Au by binding adatoms. The search started from the stated form of the head, with acidic protons free to move, so another form may be lower. No barrier to forming the layer, or to its falling apart, was calculated. The energies leave out the entropy that a gas loses on binding, and any solvent, so they don't by themselves say which density forms. ", "face": {"name": "bare Ru(0001)", "made": "The slab was cut from the bulk crystal, with 4 atomic layers. The lowest 2 are held at the bulk's places. It keeps the lattice constants of r²SCAN+rVV10, and was relaxed again in each layer's own cell."}, "molecule": {"formula": "C₁₁H₂₅O₃P", "smiles": "OP(=O)(O)CCCCCCCCCCC", "R": "undecyl"}, "equation": "R–PO(OH)₂ → RPO₃H* + ½ H₂", "notation": "* marks what is on the face, and a negative energy is downhill from the clean face and the gas. A tilt is from the face's normal, and the thickness runs from the clean face's highest atom to each molecule's highest, both other than H, and is averaged over the cell's molecules. The change of work function is that of the vacuum level over the face, against that under the slab.", "layers": [{"molecules_per_nm²": 4.54, "area_per_molecule_Å²": 22.0, "molecules_in_the_cell": 2, "k_points": "5×9", "energy_of_the_equation_per_molecule_eV": {"rev-vdW-DF2": -2.94, "r²SCAN+rVV10": -3.28, "optB88-vdW": -3.38, "BEEF-vdW": -2.07}, "energy_per_area_in_rev-vdW-DF2_eV_per_nm²": -13.3, "change_of_work_function_eV": {"rev-vdW-DF2": -2.62, "r²SCAN+rVV10": -2.58, "optB88-vdW": -2.57, "BEEF-vdW": -2.38}, "work_function_of_the_clean_slab_eV": {"rev-vdW-DF2": 5.34, "r²SCAN+rVV10": 5.16, "optB88-vdW": 5.32, "BEEF-vdW": 5.23}, "tilt_of_each_tail_degrees": [38, 41], "thickness_Å": 14.3, "gauche_bonds_within_the_cell's_tails": 0, "each_molecule's_bonds_to_the_face_Å": ["O–Ru 2.20, O–Ru 2.23, O–Ru 2.36", "O–Ru 2.14, O–Ru 2.16, O–Ru 2.31"], "packings_relaxed_with_the_potential": 239, "DFT's_other_packings_above_it_eV_per_molecule": [0.03, 0.11, 0.11]}, {"molecules_per_nm²": 3.97, "area_per_molecule_Å²": 25.2, "molecules_in_the_cell": 1, "k_points": "8×9", "energy_of_the_equation_per_molecule_eV": {"rev-vdW-DF2": -2.88, "r²SCAN+rVV10": -3.18, "optB88-vdW": -3.32, "BEEF-vdW": -2.2}, "energy_per_area_in_rev-vdW-DF2_eV_per_nm²": -11.4, "change_of_work_function_eV": {"rev-vdW-DF2": -2.51, "r²SCAN+rVV10": -2.49, "optB88-vdW": -2.46, "BEEF-vdW": -2.3}, "work_function_of_the_clean_slab_eV": {"rev-vdW-DF2": 5.34, "r²SCAN+rVV10": 5.17, "optB88-vdW": 5.32, "BEEF-vdW": 5.23}, "tilt_of_each_tail_degrees": [46], "thickness_Å": 13.4, "gauche_bonds_within_the_cell's_tails": 0, "each_molecule's_bonds_to_the_face_Å": ["O–Ru 2.16, O–Ru 2.19, O–Ru 2.41"], "packings_relaxed_with_the_potential": 235, "DFT's_other_packings_above_it_eV_per_molecule": [0.1, 0.16]}, {"molecules_per_nm²": 3.17, "area_per_molecule_Å²": 31.5, "molecules_in_the_cell": 1, "k_points": "6×9", "energy_of_the_equation_per_molecule_eV": {"rev-vdW-DF2": -2.79, "r²SCAN+rVV10": -3.1, "optB88-vdW": -3.2, "BEEF-vdW": -2.05}, "energy_per_area_in_rev-vdW-DF2_eV_per_nm²": -8.8, "change_of_work_function_eV": {"rev-vdW-DF2": -2.26, "r²SCAN+rVV10": -2.26, "optB88-vdW": -2.22, "BEEF-vdW": -2.07}, "work_function_of_the_clean_slab_eV": {"rev-vdW-DF2": 5.34, "r²SCAN+rVV10": 5.17, "optB88-vdW": 5.32, "BEEF-vdW": 5.23}, "tilt_of_each_tail_degrees": [58], "thickness_Å": 11.1, "gauche_bonds_within_the_cell's_tails": 0, "each_molecule's_bonds_to_the_face_Å": ["O–Ru 2.17, O–Ru 2.19, O–Ru 2.36"], "packings_relaxed_with_the_potential": 240, "DFT's_other_packings_above_it_eV_per_molecule": [0.0, 0.08]}], "between_the_densities": {"molecules_per_nm²_with_the_lowest_energy_per_molecule": {"rev-vdW-DF2": 4.54, "r²SCAN+rVV10": 4.54, "optB88-vdW": 4.54, "BEEF-vdW": 3.97}, "one_density_is_within_0.05_eV_of_the_lowest_in_every_method": false, "energy_of_each_added_molecule_eV": {"from 3.17 to 3.97 per nm²": {"rev-vdW-DF2": -3.2, "r²SCAN+rVV10": -3.5, "optB88-vdW": -3.8, "BEEF-vdW": -2.8}, "from 3.97 to 4.54 per nm²": {"rev-vdW-DF2": -3.4, "r²SCAN+rVV10": -4.0, "optB88-vdW": -3.8, "BEEF-vdW": -1.2}}, "note": "An added molecule's energy is a small difference between two layers, which magnifies their errors several times."}, "structure_of_one_layer": {"molecules_per_nm²": 4.54, "cell_Å": [[-9.44, 2.336, 0.0], [0.0, -4.671, 0.0], [0.0, 0.0, 42.0]], "atoms_Å": ["Ru -6.74 -0.78 1.00 held", "Ru -5.39 -1.56 3.13 held", "Ru -6.74 -0.78 5.27", "Ru -5.43 -1.56 7.33", "Ru -8.09 1.56 1.00 held", "Ru -6.74 0.78 3.13 held", "Ru -8.09 1.55 5.28", "Ru -6.74 0.78 7.29", "Ru -4.05 -0.78 1.00 held", "Ru -2.70 -1.56 3.13 held", "Ru -4.04 -0.78 5.27", "Ru -2.69 -1.55 7.33", "Ru -5.39 -3.11 1.00 held", "Ru -4.05 0.78 3.13 held", "Ru -5.40 -3.12 5.26", "Ru -4.05 0.78 7.31", "Ru -1.35 -0.78 1.00 held", "Ru 0.00 -1.56 3.13 held", "Ru -1.34 -0.78 5.29", "Ru 0.03 -1.57 7.34", "Ru -2.70 -3.11 1.00 held", "Ru -1.35 -3.89 3.13 held", "Ru -2.69 -3.11 5.28", "Ru -1.34 -3.89 7.36", "Ru 0.00 -3.11 1.00 held", "Ru -8.09 -1.56 3.13 held", "Ru -0.00 -3.12 5.29", "Ru -8.07 -1.56 7.34", "O -1.31 0.90 9.55", "P -0.06 1.57 10.08", "O 0.25 2.98 9.55", "O 1.22 0.65 9.69", "C -0.07 1.63 11.89", "C -1.23 2.43 12.50", "C -1.08 2.67 14.01", "C -2.20 3.53 14.60", "C -2.05 3.85 16.09", "C -3.17 4.76 16.61", "C -3.03 5.14 18.09", "C -4.15 6.05 18.58", "C -4.03 6.44 20.06", "C -5.17 7.34 20.54", "C -5.05 7.72 22.02", "H 0.96 -0.34 9.76", "H 0.90 2.08 12.18", "H -0.06 0.59 12.27", "H -1.31 3.40 11.97", "H -2.18 1.91 12.29", "H -1.02 1.70 14.54", "H -0.11 3.18 14.19", "H -3.17 3.02 14.44", "H -2.26 4.48 14.03", "H -2.01 2.92 16.68", "H -1.07 4.35 16.26", "H -4.14 4.26 16.46", "H -3.20 5.68 16.00", "H -2.06 5.63 18.25", "H -3.01 4.22 18.71", "H -5.13 5.56 18.41", "H -4.18 6.97 17.96", "H -4.00 5.52 20.68", "H -3.07 6.95 20.23", "H -5.20 8.25 19.92", "H -6.14 6.83 20.37", "H -4.10 8.24 22.22", "H -5.08 6.82 22.66", "H -5.87 8.38 22.33", "O -5.49 3.26 9.48", "P -4.25 3.98 9.97", "O -4.02 5.40 9.44", "O -2.93 3.09 9.63", "C -4.32 4.16 11.76", "C -5.51 5.04 12.16", "C -5.42 5.48 13.62", "C -6.55 6.41 14.05", "C -6.42 6.84 15.51", "C -7.53 7.77 15.98", "C -7.39 8.17 17.44", "C -8.51 9.08 17.93", "C -8.40 9.46 19.40", "C -9.54 10.37 19.86", "C -9.47 10.74 21.34", "H -3.14 2.10 9.71", "H -3.37 4.63 12.06", "H -4.37 3.17 12.24", "H -5.56 5.92 11.50", "H -6.45 4.48 11.98", "H -5.40 4.59 14.28", "H -4.45 5.99 13.78", "H -7.52 5.90 13.89", "H -6.57 7.30 13.39", "H -6.39 5.94 16.15", "H -5.44 7.33 15.65", "H -8.51 7.27 15.82", "H -7.55 8.67 15.34", "H -6.41 8.66 17.60", "H -7.37 7.25 18.07", "H -9.49 8.59 17.75", "H -8.53 10.00 17.31", "H -8.39 8.55 20.02", "H -7.43 9.96 19.59", "H -9.54 11.29 19.25", "H -10.50 9.88 19.65", "H -8.53 11.26 21.58", "H -9.52 9.84 21.98", "H -10.30 11.40 21.64"]}, "run_times": ["rev-vdW-DF2 relaxation of a molecule in VASP, with the learned potential PET-MAD-S choosing the steps, 4 runs (40 atoms): 436 to 760 s each on 32 vCPUs (AMD EPYC).", "single points of a molecule in VASP, in rev-vdW-DF2, optB88-vdW, BEEF-vdW (40 atoms): 299 s on 32 vCPUs (Intel Xeon).", "single points of a molecule in VASP, in r²SCAN+rVV10 (40 atoms): 511 s on 32 vCPUs (AMD EPYC).", "rev-vdW-DF2 relaxation of a molecule in VASP, with the learned potential PET-MAD-S choosing the steps (2 atoms): 160 s on 8 vCPUs (AMD EPYC).", "single points of a molecule in VASP, in rev-vdW-DF2, optB88-vdW, BEEF-vdW (2 atoms): 206 s on 8 vCPUs (AMD EPYC).", "single points of a molecule in VASP, in r²SCAN+rVV10 (2 atoms): 183 s on 8 vCPUs (AMD EPYC).", "search over packings with the learned potential PET-MAD-S and D3, 6 runs (52 to 106 atoms): 262 to 775 s each on 32 vCPUs (AMD EPYC, Intel Xeon).", "rev-vdW-DF2 relaxation in VASP, with the learned potential PET-MAD-S choosing the steps, 10 runs (55 to 106 atoms): 792 to 5,488 s each on 32 vCPUs (AMD EPYC, Intel Xeon).", "rev-vdW-DF2 relaxation in VASP, with the learned potential PET-MAD-S choosing the steps, 7 runs (16 to 28 atoms): 679 to 3,980 s each on 16 vCPUs (AMD EPYC).", "single points in VASP, in rev-vdW-DF2, optB88-vdW, BEEF-vdW, 4 runs (55 to 106 atoms): 1,714 to 7,701 s each on 32 vCPUs (AMD EPYC, Intel Xeon).", "single points in VASP, in r²SCAN+rVV10, 6 runs (16 to 106 atoms): 1,466 to 9,459 s each on 32 vCPUs (AMD EPYC, Intel Xeon).", "single points in VASP, in rev-vdW-DF2, with spin, 3 runs (55 to 106 atoms): 484 to 2,000 s each on 32 vCPUs (AMD EPYC).", "single points in VASP, in rev-vdW-DF2, optB88-vdW, BEEF-vdW, 4 runs (16 to 28 atoms): 3,461 to 6,233 s each on 16 vCPUs (AMD EPYC).", "search over packings with the learned potential PET-MAD-S and D3, 12 runs (28 to 59 atoms): 126 to 563 s each on 16 vCPUs (AMD EPYC)."]}